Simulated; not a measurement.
{"series": "Reactions of RhCl(CO)2 in the gas: exchange at Rh–Cl", "what_changes": "the other molecule", "about": "These values are gathered from the members' own records, and the series may have further members that aren't given here. A pair of members is compared in the methods that have both. The methods disagree on it if two put it in opposite orders, each by more than any stated margin, and it's otherwise too close to tell if one is within that margin. Signs are counted likewise. A percentage is null where the mean size is within the margin. Agreement between methods doesn't show that they're right.", "quantities": [{"quantity": "the reaction's enthalpy at 298 K, in kJ/mol", "methods_and_checks": ["Single points in def2-TZVPD in PySCF, on ωB97X-D3(BJ) structures (or in a few cases ωB97X-V's) that the learned potential OrbMol-v2 proposed, with harmonic thermal terms. Each is one reaction of free molecules in the gas, which was listed by rule, and the pair may react faster in another way. Against measurements on small molecules, ωB97M-V missed three of our five marks. Its reaction enthalpies are off by 7 kJ/mol on average (8%) in 27 cases with no transition metal, which passed, and by 20 (24%) in 14 with one, which missed. Its 16 rates of abstraction are off threefold on average, which passed. Its 12 other rates are off twentyfold, and their changes between like cases by 106%, which missed. The worst are its only two of transition metals: Ti(NMe2)4 with NH3 is ten million times too slow, for no known reason, and Fe(CO)4 with H2, which changes spin, 20,000 times too fast. Its 20 activation energies are off by 7 kJ/mol (42%), which missed. In that order CCSD(T), which lacks that Ti case, is off by 6%, 16%, elevenfold, eightfold and 21%. Four more cases have no calculated rate. Nearly all the rates are of silanes and germanes, and none is of Mo, W, Ru, Rh or Ir, nor of an exchange between centres, a silylation, an addition to an oxo or a transfer of O."], "members": [{"member": "RhCl(CO)2 + (CH3)2NNH2 → Rh(CH3N(CH3)NH)(CO)2 + HCl", "note": "Its own record has doubts.", "ωB97M-V": -12.0, "PW6B95-D3(BJ)": -13.7, "PBE0-D3(BJ)": -15.2, "r²SCAN-D4": -28.4}, {"member": "RhCl(CO)2 + (CH3)3CNH2 → Rh((CH3)3CNH)(CO)2 + HCl", "note": "Its own record has doubts.", "ωB97M-V": 75.1, "PW6B95-D3(BJ)": 69.9, "PBE0-D3(BJ)": 66.8, "r²SCAN-D4": 55.3}, {"member": "RhCl(CO)2 + Al(C2H5)3 → Rh(C2H5)(CO)2 + Al(C2H5)2Cl", "ωB97M-V": -102.8, "PW6B95-D3(BJ)": -104.0, "PBE0-D3(BJ)": -101.9, "r²SCAN-D4": -106.1}, {"member": "RhCl(CO)2 + Al(CH3)3 → Rh(CH3)(CO)2 + Al(CH3)2Cl", "note": "Its own record has doubts.", "ωB97M-V": -34.1, "PW6B95-D3(BJ)": -32.8, "PBE0-D3(BJ)": -32.4, "r²SCAN-D4": -33.1}, {"member": "RhCl(CO)2 + Al(N(CH3)2)3 → Rh(N(CH3)2)(CO)2 + Al(N(CH3)2)2Cl", "note": "Its own record has doubts.", "ωB97M-V": -6.8, "PW6B95-D3(BJ)": -14.6, "PBE0-D3(BJ)": -20.2, "r²SCAN-D4": -33.4}, {"member": "RhCl(CO)2 + AlH(CH3)2 → RhH(CO)2 + Al(CH3)2Cl", "note": "Its own record has doubts.", "ωB97M-V": -92.0, "PW6B95-D3(BJ)": -88.7, "PBE0-D3(BJ)": -86.4, "r²SCAN-D4": -80.2}, {"member": "RhCl(CO)2 + AlH3 → RhH(CO)2 + AlH2Cl", "note": "Its own record has doubts.", "ωB97M-V": -82.6, "PW6B95-D3(BJ)": -79.7, "PBE0-D3(BJ)": -76.8, "r²SCAN-D4": -71.1}, {"member": "RhCl(CO)2 + AlI3 → RhI(CO)2 + AlClI2", "note": "Its own record has doubts.", "ωB97M-V": -40.0, "PW6B95-D3(BJ)": -39.6, "PBE0-D3(BJ)": -38.1, "r²SCAN-D4": -39.4}, {"member": "RhCl(CO)2 + BBr3 → RhBr(CO)2 + BBr2Cl", "ωB97M-V": -29.9, "PW6B95-D3(BJ)": -29.9, "PBE0-D3(BJ)": -29.4, "r²SCAN-D4": -27.9}, {"member": "RhCl(CO)2 + BH3 → RhH(CO)2 + BH2Cl", "note": "Its own record has doubts.", "ωB97M-V": -18.4, "PW6B95-D3(BJ)": -18.0, "PBE0-D3(BJ)": -16.6, "r²SCAN-D4": -7.1}, {"member": "RhCl(CO)2 + CH3C(O)OH → Rh(CH3C(O)O)(CO)2 + HCl", "note": "Its own record has doubts.", "ωB97M-V": -40.0, "PW6B95-D3(BJ)": -36.6, "PBE0-D3(BJ)": -32.2, "r²SCAN-D4": -44.9}, {"member": "RhCl(CO)2 + CH3CH(CH3)OH → Rh(CH3CH(CH3)O)(CO)2 + HCl", "ωB97M-V": 48.6, "PW6B95-D3(BJ)": 48.7, "PBE0-D3(BJ)": 48.5, "r²SCAN-D4": 36.5}, {"member": "RhCl(CO)2 + CH3CH2OH → Rh(CH3CH2O)(CO)2 + HCl", "ωB97M-V": 51.8, "PW6B95-D3(BJ)": 51.8, "PBE0-D3(BJ)": 51.9, "r²SCAN-D4": 40.1}, {"member": "RhCl(CO)2 + CH3OH → Rh(CH3O)(CO)2 + HCl", "note": "Its own record has doubts.", "ωB97M-V": 57.3, "PW6B95-D3(BJ)": 57.4, "PBE0-D3(BJ)": 58.2, "r²SCAN-D4": 46.8}, {"member": "RhCl(CO)2 + CH3SH → Rh(CH3S)(CO)2 + HCl", "note": "Its own record has doubts.", "ωB97M-V": 5.0, "PW6B95-D3(BJ)": 2.6, "PBE0-D3(BJ)": 2.4, "r²SCAN-D4": 1.9}, {"member": "RhCl(CO)2 + Ga(CH3)3 → Rh(CH3)(CO)2 + Ga(CH3)2Cl", "note": "Its own record has doubts.", "ωB97M-V": -11.6, "PW6B95-D3(BJ)": -12.1, "PBE0-D3(BJ)": -11.5, "r²SCAN-D4": -11.7}, {"member": "RhCl(CO)2 + GeH4 → RhH(CO)2 + GeH3Cl", "note": "Its own record has doubts.", "ωB97M-V": 15.0, "PW6B95-D3(BJ)": 17.2, "PBE0-D3(BJ)": 20.0, "r²SCAN-D4": 30.9}, {"member": "RhCl(CO)2 + H2O2 → Rh(OOH)(CO)2 + HCl", "ωB97M-V": 17.2, "PW6B95-D3(BJ)": 16.7, "PBE0-D3(BJ)": 20.3, "r²SCAN-D4": 0.3}, {"member": "RhCl(CO)2 + HBr → RhBr(CO)2 + HCl", "ωB97M-V": -17.8, "PW6B95-D3(BJ)": -18.8, "PBE0-D3(BJ)": -19.1, "r²SCAN-D4": -16.3}, {"member": "RhCl(CO)2 + HCOOH → Rh(HCOO)(CO)2 + HCl", "note": "Its own record has doubts.", "ωB97M-V": -33.6, "PW6B95-D3(BJ)": -29.4, "PBE0-D3(BJ)": -24.3, "r²SCAN-D4": -35.7}, {"member": "RhCl(CO)2 + HI → RhI(CO)2 + HCl", "ωB97M-V": -28.0, "PW6B95-D3(BJ)": -31.6, "PBE0-D3(BJ)": -32.5, "r²SCAN-D4": -27.6}, {"member": "RhCl(CO)2 + HN(CH3)2 → Rh(N(CH3)2)(CO)2 + HCl", "note": "Its own record has doubts.", "ωB97M-V": 73.8, "PW6B95-D3(BJ)": 67.5, "PBE0-D3(BJ)": 63.5, "r²SCAN-D4": 49.1}, {"member": "RhCl(CO)2 + In(CH3)3 → Rh(CH3)(CO)2 + In(CH3)2Cl", "note": "Its own record has doubts.", "ωB97M-V": -23.1, "PW6B95-D3(BJ)": -24.6, "PBE0-D3(BJ)": -24.0, "r²SCAN-D4": -25.9}, {"member": "RhCl(CO)2 + N2H4 → Rh(NH2NH)(CO)2 + HCl", "note": "Its own record has doubts.", "ωB97M-V": -4.6, "PW6B95-D3(BJ)": -6.8, "PBE0-D3(BJ)": -7.9, "r²SCAN-D4": -20.1}, {"member": "RhCl(CO)2 + PH3 → Rh(PH2)(CO)2 + HCl", "note": "Its own record has doubts.", "ωB97M-V": 45.7, "PW6B95-D3(BJ)": 39.5, "PBE0-D3(BJ)": 34.8, "r²SCAN-D4": 37.5}, {"member": "RhCl(CO)2 + Si2Cl6 → Rh(SiCl3)(CO)2 + SiCl4", "note": "Its own record has doubts.", "ωB97M-V": -89.4, "PW6B95-D3(BJ)": -81.3, "PBE0-D3(BJ)": -71.4, "r²SCAN-D4": -72.9}, {"member": "RhCl(CO)2 + Si2H6 → Rh(SiH3)(CO)2 + SiH3Cl", "note": "Its own record has doubts.", "ωB97M-V": -65.9, "PW6B95-D3(BJ)": -62.2, "PBE0-D3(BJ)": -53.0, "r²SCAN-D4": -48.4}, {"member": "RhCl(CO)2 + Si2H6 → RhH(CO)2 + SiH3SiH2Cl", "note": "Its own record has doubts.", "ωB97M-V": -5.3, "PW6B95-D3(BJ)": -1.6, "PBE0-D3(BJ)": 0.6, "r²SCAN-D4": 10.4}, {"member": "RhCl(CO)2 + SiF4 → RhF(CO)2 + SiClF3", "note": "Its own record has doubts.", "ωB97M-V": 117.5, "PW6B95-D3(BJ)": 120.0, "PBE0-D3(BJ)": 117.9, "r²SCAN-D4": 113.8}, {"member": "RhCl(CO)2 + SiH(CH3)3 → RhH(CO)2 + SiCl(CH3)3", "note": "Its own record has doubts.", "ωB97M-V": -35.4, "PW6B95-D3(BJ)": -29.8, "PBE0-D3(BJ)": -28.9, "r²SCAN-D4": -20.2}, {"member": "RhCl(CO)2 + SiH2Cl2 → Rh(SiHCl2)(CO)2 + HCl", "note": "Its own record has doubts.", "ωB97M-V": 6.5, "PW6B95-D3(BJ)": 6.8, "PBE0-D3(BJ)": 7.8, "r²SCAN-D4": 15.6}, {"member": "RhCl(CO)2 + SiH2Cl2 → RhH(CO)2 + SiHCl3", "note": "Its own record has doubts.", "ωB97M-V": -14.3, "PW6B95-D3(BJ)": -9.8, "PBE0-D3(BJ)": -8.2, "r²SCAN-D4": -0.3}, {"member": "RhCl(CO)2 + SiH2I2 → RhI(CO)2 + SiH2ClI", "note": "Its own record has doubts.", "ωB97M-V": -43.5, "PW6B95-D3(BJ)": -43.6, "PBE0-D3(BJ)": -41.6, "r²SCAN-D4": -41.7}, {"member": "RhCl(CO)2 + SiH3N(CH3)2 → Rh(N(CH3)2)(CO)2 + SiH3Cl", "note": "Its own record has doubts.", "ωB97M-V": 34.3, "PW6B95-D3(BJ)": 25.3, "PBE0-D3(BJ)": 21.4, "r²SCAN-D4": 6.8}, {"member": "RhCl(CO)2 + SiH4 → Rh(SiH3)(CO)2 + HCl", "ωB97M-V": 27.0, "PW6B95-D3(BJ)": 24.8, "PBE0-D3(BJ)": 24.8, "r²SCAN-D4": 37.1}, {"member": "RhCl(CO)2 + SiHCl3 → Rh(SiCl3)(CO)2 + HCl", "note": "Its own record has doubts.", "ωB97M-V": 5.6, "PW6B95-D3(BJ)": 5.8, "PBE0-D3(BJ)": 7.6, "r²SCAN-D4": 16.5}, {"member": "RhCl(CO)2 + Zn(C2H5)2 → Rh(C2H5)(CO)2 + Zn(C2H5)Cl", "note": "Its own record has doubts.", "ωB97M-V": -90.3, "PW6B95-D3(BJ)": -91.8, "PBE0-D3(BJ)": -90.2, "r²SCAN-D4": -91.4}], "agreement": {"margin": 4.0, "all methods": {"on_each_member's_sign": {"agree": 33, "disagree": 1, "too_close_to_tell": 3}, "on_each_pair's_order": {"agree": 582, "disagree": 32, "too_close_to_tell": 52}}, "PW6B95-D3(BJ) against ωB97M-V": {"on_each_member's_sign": {"agree": 35, "disagree": 0, "too_close_to_tell": 2}, "on_each_pair's_order": {"agree": 627, "disagree": 1, "too_close_to_tell": 38}, "mean_difference": -0.162, "mean_absolute_difference_as_percent_of_the_mean_size": 6.6, "mean_absolute_difference_in_changes_between_members_as_percent_of_their_mean_size": 7.1}, "PBE0-D3(BJ) against ωB97M-V": {"on_each_member's_sign": {"agree": 35, "disagree": 0, "too_close_to_tell": 2}, "on_each_pair's_order": {"agree": 615, "disagree": 5, "too_close_to_tell": 46}, "mean_difference": 0.695, "mean_absolute_difference_as_percent_of_the_mean_size": 11.6, "mean_absolute_difference_in_changes_between_members_as_percent_of_their_mean_size": 12.4}, "r²SCAN-D4 against ωB97M-V": {"on_each_member's_sign": {"agree": 33, "disagree": 1, "too_close_to_tell": 3}, "on_each_pair's_order": {"agree": 591, "disagree": 27, "too_close_to_tell": 48}, "mean_difference": -1.19, "mean_absolute_difference_as_percent_of_the_mean_size": 25.2, "mean_absolute_difference_in_changes_between_members_as_percent_of_their_mean_size": 25.6}}}, {"quantity": "the enthalpy of the fastest path's highest saddle over the free reactants at 298 K, in kJ/mol", "methods_and_checks": ["Single points in def2-TZVPD in PySCF, on ωB97X-D3(BJ) structures (or in a few cases ωB97X-V's) that the learned potential OrbMol-v2 proposed, with harmonic thermal terms. Each is one reaction of free molecules in the gas, which was listed by rule, and the pair may react faster in another way. Against measurements on small molecules, ωB97M-V missed three of our five marks. Its reaction enthalpies are off by 7 kJ/mol on average (8%) in 27 cases with no transition metal, which passed, and by 20 (24%) in 14 with one, which missed. Its 16 rates of abstraction are off threefold on average, which passed. Its 12 other rates are off twentyfold, and their changes between like cases by 106%, which missed. The worst are its only two of transition metals: Ti(NMe2)4 with NH3 is ten million times too slow, for no known reason, and Fe(CO)4 with H2, which changes spin, 20,000 times too fast. Its 20 activation energies are off by 7 kJ/mol (42%), which missed. In that order CCSD(T), which lacks that Ti case, is off by 6%, 16%, elevenfold, eightfold and 21%. Four more cases have no calculated rate. Nearly all the rates are of silanes and germanes, and none is of Mo, W, Ru, Rh or Ir, nor of an exchange between centres, a silylation, an addition to an oxo or a transfer of O."], "members": [{"member": "RhCl(CO)2 + (CH3)2NNH2 → Rh(CH3N(CH3)NH)(CO)2 + HCl", "note": "Its own record has doubts.", "ωB97M-V": -48.6, "PW6B95-D3(BJ)": -45.0, "PBE0-D3(BJ)": -54.6, "r²SCAN-D4": -60.3}, {"member": "RhCl(CO)2 + AlH(CH3)2 → RhH(CO)2 + Al(CH3)2Cl", "note": "Its own record has doubts.", "ωB97M-V": -198.0, "PW6B95-D3(BJ)": -197.5, "PBE0-D3(BJ)": -196.0, "r²SCAN-D4": -196.9}, {"member": "RhCl(CO)2 + AlH3 → RhH(CO)2 + AlH2Cl", "note": "Its own record has doubts.", "ωB97M-V": -206.5, "PW6B95-D3(BJ)": -207.3, "PBE0-D3(BJ)": -206.3, "r²SCAN-D4": -206.6}, {"member": "RhCl(CO)2 + BH3 → RhH(CO)2 + BH2Cl", "note": "Its own record has doubts.", "ωB97M-V": -127.2, "PW6B95-D3(BJ)": -132.3, "PBE0-D3(BJ)": -139.4, "r²SCAN-D4": -136.1}, {"member": "RhCl(CO)2 + CH3C(O)OH → Rh(CH3C(O)O)(CO)2 + HCl", "note": "Its own record has doubts.", "ωB97M-V": -26.7, "PW6B95-D3(BJ)": -21.0, "PBE0-D3(BJ)": -21.8, "r²SCAN-D4": -34.8}, {"member": "RhCl(CO)2 + CH3CH(CH3)OH → Rh(CH3CH(CH3)O)(CO)2 + HCl", "ωB97M-V": 20.8, "PW6B95-D3(BJ)": 28.8, "PBE0-D3(BJ)": 20.4, "r²SCAN-D4": 12.1}, {"member": "RhCl(CO)2 + CH3CH2OH → Rh(CH3CH2O)(CO)2 + HCl", "ωB97M-V": 29.8, "PW6B95-D3(BJ)": 34.7, "PBE0-D3(BJ)": 26.4, "r²SCAN-D4": 13.5}, {"member": "RhCl(CO)2 + CH3SH → Rh(CH3S)(CO)2 + HCl", "note": "Its own record has doubts.", "ωB97M-V": -17.8, "PW6B95-D3(BJ)": -17.1, "PBE0-D3(BJ)": -23.4, "r²SCAN-D4": -28.1}, {"member": "RhCl(CO)2 + GeH4 → RhH(CO)2 + GeH3Cl", "note": "Its own record has doubts.", "ωB97M-V": -32.6, "PW6B95-D3(BJ)": -31.4, "PBE0-D3(BJ)": -32.5, "r²SCAN-D4": -32.0}, {"member": "RhCl(CO)2 + H2O2 → Rh(OOH)(CO)2 + HCl", "ωB97M-V": 10.9, "PW6B95-D3(BJ)": 13.2, "PBE0-D3(BJ)": 15.3, "r²SCAN-D4": -8.0}, {"member": "RhCl(CO)2 + HCOOH → Rh(HCOO)(CO)2 + HCl", "note": "Its own record has doubts.", "ωB97M-V": -35.2, "PW6B95-D3(BJ)": -29.3, "PBE0-D3(BJ)": -32.4, "r²SCAN-D4": -41.9}, {"member": "RhCl(CO)2 + N2H4 → Rh(NH2NH)(CO)2 + HCl", "note": "Its own record has doubts.", "ωB97M-V": -55.5, "PW6B95-D3(BJ)": -54.4, "PBE0-D3(BJ)": -59.1, "r²SCAN-D4": -66.1}, {"member": "RhCl(CO)2 + Si2Cl6 → Rh(SiCl3)(CO)2 + SiCl4", "note": "Its own record has doubts.", "ωB97M-V": -16.0, "PW6B95-D3(BJ)": -21.3, "PBE0-D3(BJ)": -14.5, "r²SCAN-D4": -14.5}, {"member": "RhCl(CO)2 + SiF4 → RhF(CO)2 + SiClF3", "note": "Its own record has doubts.", "ωB97M-V": -12.1, "PW6B95-D3(BJ)": -7.3, "PBE0-D3(BJ)": -2.6, "r²SCAN-D4": -6.9}, {"member": "RhCl(CO)2 + SiH(CH3)3 → RhH(CO)2 + SiCl(CH3)3", "note": "Its own record has doubts.", "ωB97M-V": -57.7, "PW6B95-D3(BJ)": -52.9, "PBE0-D3(BJ)": -54.7, "r²SCAN-D4": -54.4}, {"member": "RhCl(CO)2 + SiH2Cl2 → Rh(SiHCl2)(CO)2 + HCl", "note": "Its own record has doubts.", "ωB97M-V": -1.1, "PW6B95-D3(BJ)": 1.9, "PBE0-D3(BJ)": -8.2, "r²SCAN-D4": -11.3}, {"member": "RhCl(CO)2 + SiH2Cl2 → RhH(CO)2 + SiHCl3", "note": "Its own record has doubts.", "ωB97M-V": -56.4, "PW6B95-D3(BJ)": -53.7, "PBE0-D3(BJ)": -55.3, "r²SCAN-D4": -53.9}, {"member": "RhCl(CO)2 + SiH2I2 → RhI(CO)2 + SiH2ClI", "note": "Its own record has doubts.", "ωB97M-V": -61.7, "PW6B95-D3(BJ)": -66.6, "PBE0-D3(BJ)": -68.1, "r²SCAN-D4": -60.1}, {"member": "RhCl(CO)2 + SiH4 → Rh(SiH3)(CO)2 + HCl", "ωB97M-V": 8.9, "PW6B95-D3(BJ)": 8.9, "PBE0-D3(BJ)": -4.4, "r²SCAN-D4": -0.6}], "agreement": {"margin": 4.0, "all methods": {"on_each_member's_sign": {"agree": 15, "disagree": 2, "too_close_to_tell": 2}, "on_each_pair's_order": {"agree": 148, "disagree": 6, "too_close_to_tell": 17}}, "PW6B95-D3(BJ) against ωB97M-V": {"on_each_member's_sign": {"agree": 18, "disagree": 0, "too_close_to_tell": 1}, "on_each_pair's_order": {"agree": 161, "disagree": 0, "too_close_to_tell": 10}, "mean_difference": 1.74, "mean_absolute_difference_as_percent_of_the_mean_size": 6.4, "mean_absolute_difference_in_changes_between_members_as_percent_of_their_mean_size": 6.3}, "PBE0-D3(BJ) against ωB97M-V": {"on_each_member's_sign": {"agree": 16, "disagree": 1, "too_close_to_tell": 2}, "on_each_pair's_order": {"agree": 157, "disagree": 1, "too_close_to_tell": 13}, "mean_difference": -1.5, "mean_absolute_difference_as_percent_of_the_mean_size": 8.5, "mean_absolute_difference_in_changes_between_members_as_percent_of_their_mean_size": 9.8}, "r²SCAN-D4 against ωB97M-V": {"on_each_member's_sign": {"agree": 16, "disagree": 1, "too_close_to_tell": 2}, "on_each_pair's_order": {"agree": 152, "disagree": 4, "too_close_to_tell": 15}, "mean_difference": -5.48, "mean_absolute_difference_as_percent_of_the_mean_size": 13.3, "mean_absolute_difference_in_changes_between_members_as_percent_of_their_mean_size": 11.8}}}]}